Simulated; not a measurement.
{"property": "nucleation of a metal on a surface: a small cluster, flat against heaped", "metal": "Mn", "atoms": 6, "substrate": "bare TiN(100)", "series": ["Mn clusters on bare TiN(100), by the number of atoms", "Clusters of 6 atoms on bare TiN(100), by the metal", "Clusters of 6 Mn atoms, by the substrate"], "slab": "The slab was cut from the bulk crystal, with 4 atomic layers. The lowest 2 are held at the bulk's places. Its cell has 104 atoms. ", "method": "Plane-wave PAW DFT, with a dipole correction, a 3×3 k-mesh and 0.15 eV of Gaussian smearing, from which the energies are extrapolated to none. r²SCAN+rVV10 (cutoff 510 eV) chose the structures. RPBE (510 eV) and PBEsol (510 eV) relaxed those again wherever they give a value, with no wider search. All are on r²SCAN+rVV10's lattice. In the DFT code each final energy had a search for lower electronic states with collinear spins, which doesn't try every magnetic order. There is no spin–orbit, zero-point or thermal term, and no vibrations were calculated. The free atom is in each method's lowest state, which needn't be the real atom's.", "search": "The learned potentials PET-MAD-S v1.6.0 and PET-OMat-S v1.0.0 (with D3) and a third one relaxed 490 random, grown and altered starts, and any that split or came within 4.3 Å of its periodic image was dropped. r²SCAN+rVV10 at 450 eV on a 2×2 k-mesh shifted off Γ began to relax 19 of their low structures, and went on with 6, of which 3 had the full settings. A potential also chose some of the relaxations' steps, but every structure here ends on DFT's own forces (at most 0.06 eV/Å, or 0.08 in the other relaxed methods).", "definitions": "A cluster is heaped if an atom sits on top of others, or stands over 1.2 Å above one and clearly further from the slab, so an upright one counts. Any other is called flat, and can be tilted, puckered or even three-dimensional. Either may be a saddle. One under which a bond of the slab has parted counts apart, as reacted. Reactions, alloying and defects weren't searched for. But for their difference, the energies are of the lower of flat and heaped, and a positive binding is a gain.", "known_errors": "This method missed our own marks against measurements. In r²SCAN+rVV10, dimers' binding on metals had a median error of 47% (0.09 eV; always guessing the measured median gives 34%), too strong in 6 of 14, with the right sign in 10 of 11 changes over 0.1 eV. Lone atoms' binding, nearly all on metals, had a median error of 26% (0.53 eV; always guessing the measured median gives 15%), too strong in 21 of 26, with the right sign in 48 of 62 changes over 0.1 eV. Whether the flat cluster of six is the lower gave the observed wetting in 50 of 59 pairs, and wrongly said 'wets' in 9 and 'does not wet' in 0, while guessing that metals alone are wetted gets 50. No nitride, silica or passivated face was among these. A search of twice the effort from another seed, on 25 random pairs of this sort, ended over 0.1 eV lower for 8 of 129 structures and as much higher for 1 (by at most 1.2 eV, or 11% of that one's binding against free atoms). It found 6 forms that the first hadn't, and missed 3. With a denser mesh (and a metal one layer thicker) or a wider sheet, the binding per atom of 12 clusters of four against free atoms moved by at most 0.09 eV (2%). Heaped less flat moved by at most 0.11 eV (10% of its mean size), but for one case whose new search missed the lowest heap, by 2.0 eV.", "energies_eV": {"heaped less flat, for the whole cluster (positive if flat is lower)": {"r²SCAN+rVV10": 0.14, "RPBE": -0.42, "PBEsol": -0.35}, "binding per atom, against lone adatoms": {"r²SCAN+rVV10": 0.96, "RPBE": 1.03, "PBEsol": 1.29}, "binding of the last atom, against a lone adatom": {"r²SCAN+rVV10": 1.06, "RPBE": 0.92, "PBEsol": 1.36}, "binding per atom, against free atoms": {"r²SCAN+rVV10": 2.57, "RPBE": 2.05, "PBEsol": 3.14}, "binding against two clusters, of 4 and 2 atoms": {"r²SCAN+rVV10": 1.47, "RPBE": 1.8, "PBEsol": 1.73}, "binding against two clusters, of 3 and 3 atoms": {"r²SCAN+rVV10": 2.16, "RPBE": 2.11, "PBEsol": 3.13}}, "agreement_on_the_sign": {"heaped less flat, for the whole cluster (positive if flat is lower)": "the methods disagree", "binding per atom, against lone adatoms": "all 3 methods agree"}, "structures_in_r²SCAN+rVV10": {"surface_cell_ang": [[10.77, 0.0], [0.0, 10.77]], "flat": {"shape": "planar", "raised_atoms": 0, "distances_between_neighbours_ang": [2.73, 2.73, 2.74, 2.79, 2.79, 2.81, 2.81], "each_atom's_nearest_in_the_slab_ang": ["N 2.05", "N 2.06", "N 2.05", "N 2.07", "N 2.06", "N 2.07"], "heights_over_the_clean_slab's_highest_atom_but_H_ang": [1.98, 2.03, 1.98, 2.04, 2.03, 2.04], "largest_move_of_a_slab_atom_but_H_ang": 0.11, "bader_charge_e": 0.91, "atoms'_Hirshfeld_moments_muB": [4.4, -4.6, -4.4, 4.7, 4.6, -4.6], "moment_of_the_cell_muB": 0.0, "work_function_eV": 4.39, "binding_within_the_cluster_lifted_off_and_frozen_eV": 5.35, "binding_of_that_frozen_cluster_to_the_slab_eV": 10.07, "distance_to_its_periodic_image_ang": 4.6, "atoms_from_its_middle_ang": ["Mn 0.78 1.13 -0.04", "Mn 3.14 -0.40 0.02", "Mn -0.78 -1.13 -0.04", "Mn 1.57 -2.64 0.02", "Mn -3.14 0.40 0.01", "Mn -1.57 2.64 0.02"], "nearest_slab_atoms_ang": ["N -0.83 -1.25 -2.08", "N 0.83 1.25 -2.08", "N -3.32 0.40 -2.04", "N 3.33 -0.40 -2.04", "N -1.65 2.90 -2.03", "N 1.65 -2.90 -2.03", "Ti -1.25 0.82 -2.16", "Ti 1.25 -0.82 -2.16", "Ti -2.93 -1.72 -2.10", "Ti 2.94 1.72 -2.10", "Ti 0.45 3.36 -2.09", "Ti -0.45 -3.36 -2.09", "Ti -3.78 2.52 -2.08", "Ti 3.78 -2.53 -2.08", "Ti -5.38 0.00 -2.10", "Ti -2.08 4.99 -2.14", "Ti 2.08 -4.99 -2.14"]}, "heaped": {"shape": "three-dimensional", "raised_atoms": 1, "distances_between_neighbours_ang": [2.56, 2.56, 2.6, 2.69, 2.69, 2.75, 2.77, 2.78, 2.93], "each_atom's_nearest_in_the_slab_ang": ["N 1.98", "N 1.99", "N 2.02", "Ti 3.91", "N 1.98", "N 2.05"], "heights_over_the_clean_slab's_highest_atom_but_H_ang": [1.88, 1.96, 2.0, 3.76, 1.93, 2.03], "largest_move_of_a_slab_atom_but_H_ang": 0.12, "bader_charge_e": 0.82, "atoms'_Hirshfeld_moments_muB": [-3.9, -4.1, 4.4, 4.5, -4.1, -4.7], "moment_of_the_cell_muB": -6.9, "work_function_eV": 3.76, "binding_within_the_cluster_lifted_off_and_frozen_eV": 6.32, "binding_of_that_frozen_cluster_to_the_slab_eV": 8.95, "distance_to_its_periodic_image_ang": 4.4, "atoms_from_its_middle_ang": ["Mn -0.57 1.26 -0.38", "Mn 1.61 -0.47 -0.30", "Mn 0.25 -2.79 -0.26", "Mn -0.22 -0.50 1.50", "Mn -1.89 -1.15 -0.33", "Mn 0.82 3.65 -0.23"], "nearest_slab_atoms_ang": ["N -0.58 1.30 -2.36", "N -2.23 -1.21 -2.28", "N 1.95 -0.37 -2.26", "N 0.28 -2.89 -2.27", "N 1.12 3.78 -2.26", "Ti -0.14 -0.79 -2.40", "Ti -1.05 3.39 -2.34", "Ti -2.71 0.90 -2.32", "Ti 1.57 1.73 -2.33", "Ti -1.85 -3.34 -2.35", "Ti 2.42 -2.49 -2.35", "Ti 0.70 -4.95 -2.34", "Ti -4.33 -1.64 -2.39", "Ti 4.04 0.05 -2.39", "Ti 3.22 4.20 -2.40"]}}, "lone_adatom": {"binding_against_the_free_atom_eV": {"r²SCAN+rVV10": 1.61, "RPBE": 1.02, "PBEsol": 1.85}, "in_r²SCAN+rVV10": {"each_atom's_nearest_in_the_slab_ang": ["N 2.01"], "heights_over_the_clean_slab's_highest_atom_but_H_ang": [1.98], "largest_move_of_a_slab_atom_but_H_ang": 0.07, "bader_charge_e": 0.07, "atoms'_Hirshfeld_moments_muB": [4.8], "moment_of_the_cell_muB": 4.0, "work_function_eV": 3.42}}, "free_atom's_unpaired_electrons": {"r²SCAN+rVV10": 5.0, "RPBE": 5.0, "PBEsol": 5.0}, "clean_slab_in_r²SCAN+rVV10": {"work_function_eV": 2.77}, "other_runs": "Those of the lone adatom, the clean slab and the other references are in this pair's record of two atoms, and each smaller cluster's in its own.", "run_times": ["relaxations with a learned potential, and not DFT, 5 runs (110 atoms): 1 to 23 s each on one shared H100.", "search for a cluster's structures on the learned potential PET-MAD-S v1.6.0 (110 atoms): 490 s on 8 vCPUs (Intel Xeon).", "search for a cluster's structures on the learned potential PET-OMat-S v1.0.0 (110 atoms): 348 s on 8 vCPUs (Intel Xeon).", "r²SCAN+rVV10 points of a first look at a cluster, in the DFT code, 5 runs (110 atoms): 187 to 583 s each on 16 vCPUs (AMD EPYC, Intel Xeon).", "r²SCAN+rVV10 points of a first look at a cluster (first steps chosen on PET-MAD-S v1.6.0, corrected to them), in the DFT code, 5 runs (110 atoms): 279 to 568 s each on 16 vCPUs (AMD EPYC, Intel Xeon).", "r²SCAN+rVV10 points of a first look at a cluster (first steps chosen on PET-OMat-S v1.0.0, corrected to them), in the DFT code, 9 runs (110 atoms): 247 to 545 s each on 16 vCPUs (AMD EPYC, Intel Xeon).", "r²SCAN+rVV10 points that relax a cluster (first steps chosen on PET-OMat-S v1.0.0, corrected to them), in the DFT code, 4 runs (110 atoms): 111 to 1,110 s each on 16 vCPUs (AMD EPYC, AMD EPYC 9755, Intel Xeon).", "r²SCAN+rVV10 points that relax a cluster (first steps chosen on PET-MAD-S v1.6.0, corrected to them), in the DFT code, 2 runs (110 atoms): 475 to 853 s each on 16 vCPUs (AMD EPYC, Intel Xeon).", "r²SCAN+rVV10 points that relax a cluster, with the search for lower states (first steps chosen on PET-OMat-S v1.0.0, corrected to them), in the DFT code, 2 runs (110 atoms): 1,331 to 1,846 s each on 32 vCPUs (Intel Xeon).", "r²SCAN+rVV10 points that relax a cluster, with the search for lower states (first steps chosen on PET-MAD-S v1.6.0, corrected to them), in the DFT code (110 atoms): 2,850 s on 32 vCPUs (Intel Xeon).", "RPBE points that relax a cluster, with the search for lower states (first steps chosen on PET-OMat-S v1.0.0, corrected to them), in the DFT code (110 atoms): 3,511 s on 32 vCPUs (Intel Xeon).", "PBEsol points that relax a cluster, with the search for lower states (first steps chosen on PET-OMat-S v1.0.0, corrected to them), in the DFT code (110 atoms): 1,084 s on 32 vCPUs (Intel Xeon).", "r²SCAN+rVV10 single points of a cluster lifted off its slab, with the search for lower states, in the DFT code, 2 runs (6 atoms): 621 to 1,116 s each on 8 vCPUs (AMD EPYC 9755).", "RPBE points that relax a cluster, with the search for lower states (first steps chosen on PET-MAD-S v1.6.0, corrected to them), in the DFT code (110 atoms): 1,877 s on 32 vCPUs (AMD EPYC 9755).", "PBEsol points that relax a cluster, with the search for lower states (first steps chosen on PET-MAD-S v1.6.0, corrected to them), in the DFT code (110 atoms): 4,613 s on 32 vCPUs (AMD EPYC 9755)."]}